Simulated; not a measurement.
{"material": "Pnma Sn₂S₃(101) on P-4m2 Ga₂AsP(100) [zincblende (110)]", "family": "junctions of semiconductors and insulators", "design": {"substrate": "Ga2AsP", "film": "Sn2S3", "fit": 1}, "method": "One abrupt interface between two stoichiometric slabs in vacuum, at 0 K, with the film strained to the substrate. Indices are on the axes of each space group's standard setting. Each crystal was relaxed beforehand in r²SCAN+rVV10 in VASP. The learned potential PET-MAD ranked its faces and endings, and with D3 chose the arrangement, and but for magnetic metals and some other magnets set the film's thinning and inner displacements and each slab's far face, which DFT holds as they are. r²SCAN+rVV10 in our DFT code (PAW, 480 eV, dipole correction) relaxed up to 6 Å on each side of the interface, and the same atoms of each slab alone, for up to three pairs of endings. The values are those of the pair with the highest work of separation less the cost of its two cuts, which is the potential's less what the bare slabs gain in DFT. Band edges are those of the unstrained bulk crystals in HSE06, plus any spin–orbit shift from r²SCAN in VASP, lined up by the atoms' potentials in each slab's middle, and followed to the interface along any field there.", "check_against_measurements": {"summary": "The valence offsets were compared with published measurements on 103 pairs, whatever face was measured, and the conduction offsets on 40, many of them derived from measured gaps. They were 0.91 and 0.93 eV off (root mean square). Half of the valence offsets were within 0.38 eV, but 19 missed by over 1 eV, and the worst by 3.9 eV. Sorted afterwards, those with a face that is said to be made neutral by a partly filled plane, or with a warning of a field, did no better than predicting no change, and those with a gap of over 6 eV were about 1.2 eV off. The work and the dipole are unchecked. About a fifth of the library was added after this comparison: most of its magnets, ordered alloys and semimetals, every crystal of over 24 atoms, and those with Pr, Nd or a noble gas.", "properties": {"valence offset": {"bar": "missed, with a mean error in a change of 0.92 eV, against a bar of 0.35 and 1.76 for predicting no change", "least_change_taken_as_resolved": "0.95 eV"}, "conduction offset": {"bar": "missed, with a mean error in a change of 0.70 eV, against a bar of 0.35 and 1.42 for predicting no change", "least_change_taken_as_resolved": "0.95 eV"}}}, "warnings": ["Under this face, Ga₂AsP's ordered cell has planes with unlike shares of As and P, where a random alloy's are alike. So its bare levels and the values belong to this ordering and ending, and needn't be the alloy's.", "Ga₂AsP is a small ordered cell, which stands for a crystal whose mixed atoms are usually disordered. Its gap and band edges may differ from a random one's by a few tenths of an eV.", "Nothing tests how far the two crystals would react in time, or whether this interface could be grown. Other faces, endings or oxygen contents can give very different values."], "substrate": {"formula": "Ga2AsP", "space_group": "P-4m2", "lattice_lengths_A": [3.912, 3.912, 5.561], "face": "(100)", "cells_in_the_ending": 1, "outer_planes_before_relaxing": "GaP, GaAs at 2.0 Å", "on_the_relaxed_bare_face": "each element's outermost atom lies at a depth of 0.0 Å for P, 0.5 Å for Ga and 2.1 Å for As", "hse06_gap_eV": 1.76, "r2scan_rvv10_gap_without_spin_orbit_coupling_eV": 1.45, "spin_orbit_coupling_included": true, "bare_ionisation_energy_eV": 5.4, "bare_electron_affinity_eV": 3.64}, "film": {"formula": "Sn2S3", "space_group": "Pnma", "lattice_lengths_A": [8.954, 3.755, 14.103], "face": "(101)", "cells_in_the_ending": 1, "outer_planes_before_relaxing": "Sn, S at 1.1 Å, SnS₂ at 2.4 Å", "on_the_relaxed_bare_face": "each element's outermost atom lies at a depth of 0.0 Å for Sn and 1.0 Å for S", "note": "The lattice lengths are the unstrained crystal's, and the bare levels the strained film's.", "hse06_gap_eV": 1.22, "r2scan_rvv10_gap_without_spin_orbit_coupling_eV": 0.81, "spin_orbit_coupling_included": true, "bare_ionisation_energy_eV": 5.07, "bare_electron_affinity_eV": 3.84}, "fit": "1 cell of Sn₂S₃(101) on 3 of Ga₂AsP(100), with [010] along [010], in 65.3 Å² and 132 atoms; the film is strained by +4.2% and −0.1% in the plane and −1.5% along its normal", "values": {"valence_offset_eV": -0.28, "conduction_offset_eV": -0.82, "work_of_separation_J_per_m2": 0.3, "shortest_distance_across_A": 2.65, "interface_dipole_eV": -0.62, "alignment": "staggered (type II), with the lower conduction edge in Sn₂S₃ and the higher valence edge in Ga₂AsP"}, "standard_errors": {"valence_offset_eV": 0.22, "conduction_offset_eV": 0.22, "interface_dipole_eV": 0.23, "shortest_distance_across_A": 0.11}, "definitions": {"valence_offset_eV": "The film's valence edge less the substrate's.", "conduction_offset_eV": "The film's conduction edge less the substrate's.", "work_of_separation_J_per_m2": "The energy to part the interface into two relaxed slabs, with the film still strained.", "shortest_distance_across_A": "The shortest distance between an atom of the substrate and one of the film.", "interface_dipole_eV": "How far joining raises the film's levels against the substrate's, from where a common vacuum level puts them.", "standard_errors": "Rough allowances for tied endings, a field in a slab, charge in r²SCAN's bands or a semimetal's gap on the k-mesh. They aren't statistical, and leave out the method's own error."}, "search": ["the learned potential PET-MAD, with D3's dispersion, relaxed 32 placings of 2 pairs of endings, and has a work of separation of 0.29 J/m² for this one", "Ga₂AsP ends, before relaxing and in one cell of its face, in GaP, GaAs at 2.0 Å", "Sn₂S₃ ends, before relaxing and in one cell of its face, in Sn, S at 1.1 Å, SnS₂ at 2.4 Å", "Ga₂AsP's indices are on its ordered cell's axes, and its (100) is the (110) face of its parent zincblende"], "other_endings": ["in the same DFT with Ga₂AsP ending in GaAs, GaP at 2.0 Å, which ranks 0.01 J/m² behind: valence offset +0.16 eV, conduction offset −0.38 eV, dipole −0.16 eV and work of separation 0.30 J/m², with a bare ionisation energy of 5.39 eV for Ga₂AsP and Sn–Ga nearest across (its joined cell's furthest atom, of Sn, moved 0.76 Å)", "another pair of endings ties with the first, in this ranking or in the potential's alone, so its values could have come first"], "bonding": "shortest distance across 2.65 Å (S–Ga, the film's atom first); contacts within 1.17 times their covalent radii and 0.7 Å of both atoms' shortest: S–Ga 1.5 per nm² at 2.65 Å, Sn–Ga 1.5 per nm² at 2.89 Å", "structure": {"cell_A": [[3.912, 0.0, 0.0], [0.0, 16.683, 0.0], [0.0, 0.0, 60.48]], "symbols": "Ga As Ga P Ga As Ga P Ga As Ga P Ga As Ga P Ga As Ga P Ga As Ga P Ga As Ga P Ga As Ga P Ga As Ga P Ga As Ga P Ga As Ga P Ga As Ga P Ga As Ga P Ga As Ga P Ga As Ga P Ga As Ga P Ga As Ga P Ga As Ga P Sn S S S Sn Sn S Sn S S S S Sn S Sn Sn S S Sn S S Sn S S Sn Sn S Sn S S S S Sn S Sn Sn S S Sn S S Sn S S Sn Sn S Sn S S S S Sn S Sn Sn S S S Sn", "substrate_atoms": 72, "positions_from_the_learned_potential_A": [[1.96, 4.55, 7.36], [0.0, 0.17, 6.62], [0.01, 1.43, 8.74], [1.96, 2.78, 8.89], [1.96, 4.15, 10.84], [0.0, 0.04, 10.78], [0.0, 1.44, 12.77], [1.96, 2.78, 12.77], [1.96, 4.12, 14.73], [0.0, 0.0, 14.73], [0.0, 1.44, 16.68], [1.96, 2.78, 16.68], [1.96, 4.12, 18.64], [0.0, 0.0, 18.64], [0.0, 1.44, 20.59], [1.96, 2.78, 20.59], [1.96, 4.12, 22.55], [0.0, 0.0, 22.55], [3.91, 1.38, 24.52], [1.95, 2.72, 24.46], [1.95, 4.13, 26.34], [3.91, 16.6, 26.49], [3.9, 1.76, 27.99], [1.95, 2.99, 28.44], [1.96, 10.11, 7.36], [0.0, 5.73, 6.62], [0.01, 7.0, 8.74], [1.96, 8.34, 8.89], [1.96, 9.71, 10.84], [0.0, 5.6, 10.78], [0.0, 7.0, 12.77], [1.96, 8.34, 12.77], [1.96, 9.68, 14.73], [0.0, 5.56, 14.73], [0.0, 7.0, 16.68], [1.96, 8.34, 16.68], [1.96, 9.68, 18.64], [0.0, 5.56, 18.64], [0.0, 7.0, 20.59], [1.96, 8.34, 20.59], [1.96, 9.68, 22.55], [0.0, 5.56, 22.55], [3.91, 7.1, 24.41], [1.95, 8.42, 24.52], [1.95, 9.76, 26.55], [3.9, 5.54, 26.24], [3.9, 7.17, 27.99], [1.94, 8.36, 28.47], [1.96, 15.67, 7.36], [0.0, 11.29, 6.62], [0.01, 12.56, 8.74], [1.96, 13.91, 8.89], [1.96, 15.27, 10.84], [0.0, 11.16, 10.78], [0.0, 12.56, 12.77], [1.96, 13.9, 12.77], [1.96, 15.24, 14.73], [0.0, 11.12, 14.73], [0.0, 12.56, 16.68], [1.96, 13.9, 16.68], [1.96, 15.24, 18.64], [0.0, 11.12, 18.64], [0.0, 12.56, 20.59], [1.96, 13.9, 20.59], [1.96, 15.24, 22.55], [0.0, 11.12, 22.55], [3.91, 12.53, 24.6], [1.95, 13.9, 24.54], [1.95, 15.11, 26.62], [3.91, 11.2, 26.68], [3.9, 12.84, 28.64], [1.95, 14.13, 28.73], [1.96, 14.43, 53.86], [3.91, 12.98, 52.89], [1.96, 7.23, 51.7], [1.96, 15.74, 51.65], [1.96, 9.86, 51.45], [0.0, 14.28, 50.68], [3.9, 4.5, 50.09], [0.0, 7.01, 50.0], [1.95, 12.73, 49.8], [0.0, 9.55, 49.72], [1.94, 1.83, 48.53], [0.0, 15.4, 48.45], [1.95, 4.32, 48.33], [1.95, 6.87, 48.21], [1.96, 13.86, 47.52], [3.9, 1.45, 46.79], [0.0, 12.39, 46.65], [3.9, 4.16, 46.59], [1.95, 9.6, 46.53], [1.96, 15.15, 45.4], [3.91, 8.17, 45.41], [3.91, 13.72, 44.29], [1.95, 2.5, 44.26], [1.96, 10.92, 44.16], [1.95, 5.2, 44.06], [3.91, 9.45, 43.28], [3.9, 16.45, 42.64], [3.91, 2.31, 42.55], [1.95, 7.92, 42.34], [3.9, 4.79, 42.29], [1.94, 13.76, 41.12], [0.0, 10.6, 41.02], [1.95, 16.24, 40.85], [1.95, 2.1, 40.76], [1.96, 9.07, 40.08], [3.9, 13.34, 39.35], [0.0, 7.59, 39.21], [3.9, 16.05, 39.14], [1.95, 4.8, 39.08], [1.96, 10.35, 37.96], [3.91, 3.38, 37.97], [3.91, 8.92, 36.84], [1.95, 14.39, 36.82], [1.96, 6.13, 36.72], [1.95, 0.41, 36.62], [0.0, 4.67, 35.89], [3.9, 11.78, 34.68], [3.91, 14.29, 35.02], [1.96, 3.15, 34.88], [3.9, 0.08, 34.86], [1.95, 9.41, 32.94], [0.0, 6.04, 33.83], [1.95, 11.89, 32.9], [1.95, 14.34, 33.16], [1.96, 4.59, 32.86], [3.91, 9.09, 31.15], [0.0, 3.25, 31.66], [3.91, 11.77, 30.99], [1.96, 6.25, 31.02], [0.01, 4.98, 29.84]], "relaxed_positions_A": [[1.96, 4.55, 7.36], [0.0, 0.17, 6.62], [0.01, 1.43, 8.74], [1.96, 2.78, 8.89], [1.96, 4.15, 10.84], [0.0, 0.04, 10.78], [0.0, 1.44, 12.77], [1.96, 2.78, 12.77], [1.96, 4.12, 14.73], [0.0, 0.0, 14.73], [0.0, 1.44, 16.68], [1.96, 2.78, 16.68], [1.96, 4.12, 18.64], [0.0, 0.0, 18.64], [0.0, 1.44, 20.59], [1.96, 2.78, 20.59], [1.96, 4.12, 22.55], [0.0, 0.0, 22.55], [3.91, 1.39, 24.52], [1.95, 2.73, 24.47], [1.95, 4.12, 26.36], [3.91, 16.6, 26.49], [3.91, 1.74, 28.01], [1.95, 2.97, 28.47], [1.96, 10.11, 7.36], [0.0, 5.73, 6.62], [0.01, 7.0, 8.74], [1.96, 8.34, 8.89], [1.96, 9.71, 10.84], [0.0, 5.6, 10.78], [0.0, 7.0, 12.77], [1.96, 8.34, 12.77], [1.96, 9.68, 14.73], [0.0, 5.56, 14.73], [0.0, 7.0, 16.68], [1.96, 8.34, 16.68], [1.96, 9.68, 18.64], [0.0, 5.56, 18.64], [0.0, 7.0, 20.59], [1.96, 8.34, 20.59], [1.96, 9.68, 22.55], [0.0, 5.56, 22.55], [3.91, 7.09, 24.41], [1.95, 8.42, 24.53], [1.95, 9.75, 26.55], [3.91, 5.54, 26.26], [3.91, 7.19, 27.98], [1.95, 8.38, 28.49], [1.96, 15.67, 7.36], [0.0, 11.29, 6.62], [0.01, 12.56, 8.74], [1.96, 13.91, 8.89], [1.96, 15.27, 10.84], [0.0, 11.16, 10.78], [0.0, 12.56, 12.77], [1.96, 13.9, 12.77], [1.96, 15.24, 14.73], [0.0, 11.12, 14.73], [0.0, 12.56, 16.68], [1.96, 13.9, 16.68], [1.96, 15.24, 18.64], [0.0, 11.12, 18.64], [0.0, 12.56, 20.59], [1.96, 13.9, 20.59], [1.96, 15.24, 22.55], [0.0, 11.12, 22.55], [3.91, 12.53, 24.59], [1.95, 13.9, 24.54], [1.95, 15.11, 26.61], [3.91, 11.19, 26.67], [3.91, 12.84, 28.6], [1.95, 14.13, 28.74], [1.96, 14.44, 53.88], [3.91, 12.99, 52.91], [1.96, 7.25, 51.72], [1.96, 15.76, 51.67], [1.96, 9.87, 51.47], [0.01, 14.29, 50.7], [3.91, 4.51, 50.11], [0.0, 7.02, 50.02], [1.96, 12.74, 49.82], [0.01, 9.56, 49.74], [1.95, 1.84, 48.55], [0.01, 15.42, 48.47], [1.95, 4.33, 48.35], [1.96, 6.89, 48.23], [1.96, 13.87, 47.54], [3.9, 1.46, 46.81], [0.01, 12.4, 46.67], [3.91, 4.17, 46.61], [1.96, 9.61, 46.55], [1.96, 15.16, 45.42], [3.91, 8.18, 45.43], [3.91, 13.73, 44.31], [1.95, 2.51, 44.28], [1.96, 10.93, 44.18], [1.95, 5.21, 44.08], [3.91, 9.46, 43.3], [3.91, 16.46, 42.66], [3.91, 2.32, 42.56], [1.96, 7.93, 42.36], [3.91, 4.81, 42.31], [1.95, 13.77, 41.14], [0.01, 10.62, 41.04], [1.95, 16.25, 40.87], [1.95, 2.11, 40.78], [1.96, 9.08, 40.1], [3.9, 13.35, 39.37], [0.01, 7.61, 39.23], [3.91, 16.06, 39.16], [1.96, 4.82, 39.1], [1.96, 10.37, 37.98], [3.91, 3.39, 37.98], [3.91, 8.94, 36.86], [1.95, 14.4, 36.84], [1.96, 6.14, 36.74], [1.95, 0.42, 36.64], [0.0, 4.68, 35.91], [3.91, 11.79, 34.71], [3.91, 14.3, 35.03], [1.96, 3.16, 34.91], [3.91, 0.09, 34.88], [1.95, 9.41, 32.96], [0.0, 6.02, 33.84], [1.95, 11.88, 32.91], [1.95, 14.33, 33.19], [1.96, 4.57, 32.85], [3.91, 9.08, 31.18], [0.0, 3.24, 31.68], [3.91, 11.78, 31.03], [1.96, 6.24, 31.04], [0.0, 4.97, 29.83]], "largest_force_eV_per_A": 0.048}, "run_times": ["structure search with the learned potential PET-MAD and D3 (132 atoms): 312 s on 16 vCPUs (AMD EPYC).", "r²SCAN+rVV10 potentials and edges of a bulk crystal in our DFT code, 2 runs (4 to 20 atoms): 7 to 20 s each on 16 vCPUs (AMD EPYC, Intel Xeon).", "HSE06 band edges of a bulk crystal in our DFT code (4 atoms): 6 s on 16 vCPUs (AMD EPYC).", "HSE06 band edges of a bulk crystal in our DFT code (20 atoms): 7 s on 60 vCPUs (AMD EPYC).", "r²SCAN+rVV10 relaxation of a slab in our DFT code, 5 runs (60 to 132 atoms): 60 to 484 s each on 16 vCPUs (AMD EPYC, Intel Xeon).", "r²SCAN+rVV10 single point of a slab in our DFT code, 5 runs (60 to 132 atoms): 43 to 275 s each on 16 vCPUs (AMD EPYC)."]}